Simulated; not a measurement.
{"formula": "Y4Ni2Ga5", "space_group": "P2/m", "property": "plasma frequency and Fermi velocity", "method": {"name": "r²SCAN", "program": "The DFT code and BoltzTraP2 26.3.1", "known_error": "In our tests on 28 metals, its plasma frequencies missed the measured ones by 13% in the median and were mostly too high, most of all in the magnets Fe and FeSn, at 1.7 and 2.6 times the measured."}, "notes": ["BoltzTraP2 interpolated the bands from 1844 irreducible k-points. The sums over the Fermi surface are at 300 K, without spin–orbit coupling. The plasma frequency is Drude's, unscreened. All electrons are taken to have one mean free path λ, which isn't calculated. Correlations that make electrons heavier are left out."], "values": {"plasma_frequency_eV": 3.99, "rms_fermi_velocity_1e5_m_per_s": 4.45, "resistivity_times_mean_free_path_1e-16_ohm_m2": 14.9, "lowest_plasma_frequency_eV": 2.91, "highest_plasma_frequency_eV": 5.4, "resistivity_times_mean_free_path_along_best_axis_1e-16_ohm_m2": 8.97, "resistivity_times_mean_free_path_along_worst_axis_1e-16_ohm_m2": 25.0}, "structure": {"cell": {"a": 6.897, "b": 3.623, "c": 8.912, "beta": 93.99}, "sites": [["Y", "2m", 0.2541, 0, 0.5598], ["Y", "2m", 0.3252, 0, 0.1335], ["Ni", "2n", 0.4344, 0.5, 0.3653], ["Ga", "1b", 0, 0.5, 0], ["Ga", "2n", 0.0629, 0.5, 0.3047], ["Ga", "2n", 0.3124, 0.5, 0.8388]], "relaxed_in": "r²SCAN", "starting_structure": "a guess, made by putting other elements into a known structure and scaling its cell"}, "ground_state": {"method": "r²SCAN", "program": "dft", "energy_above_hull_meV_per_atom": 167, "magnetic_order": "none"}, "notes_on_the_results": {"notes": ["The plasma frequency is 5.40 eV along b, 3.20 at 19° from [10−1] and 2.91 at 5° from [101], with a root mean square of 3.99. On their own k-mesh, these sums have 0.62 states per eV and atom at the Fermi level.", "The resistivity times λ is 8.97 × 10⁻¹⁶ Ω m² along b, 20.0 at 15° from [10−1] and 25.0 along [101], with a harmonic mean of 14.9."]}, "run_times": {"this_property": ["r²SCAN single point with band energies, 8 runs (11 atoms, 216 k-points): from 8 s (bands at 95 k-points) to 38 s (bands at 922 k-points) on 16 vCPUs, summing to 3.0 min.", "BoltzTraP2, band interpolation and Boltzmann transport, 4 runs (11 atoms, 9 bands): from 4 s (95 irreducible k-points) to 23 s (1,844 irreducible k-points) on 4 vCPUs (AMD EPYC), summing to 37 s.", "Together these used 50 vCPU-minutes."]}}